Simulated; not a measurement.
{"material": "Pnnm PtGe₂(101) on F-43m InAs(110)", "family": "metals on semiconductors and insulators", "design": {"substrate": "InAs", "film": "PtGe2", "fit": 1}, "method": "One abrupt interface between two stoichiometric slabs in vacuum, at 0 K, with the film strained to the substrate. Indices are on the axes of each space group's standard setting. Each crystal was relaxed beforehand in r²SCAN+rVV10 in VASP. The learned potential PET-MAD ranked its faces and endings, and with D3 chose the arrangement, and but for magnetic metals and some other magnets set the film's thinning and inner displacements and each slab's far face, which DFT holds as they are. r²SCAN+rVV10 in our DFT code (PAW, 480 eV, dipole correction) relaxed up to 6 Å on each side of the interface, and the same atoms of each slab alone, for up to three pairs of endings. The values are those of the pair with the highest work of separation less the cost of its two cuts, which is the potential's less what the bare slabs gain in DFT. That pair's bare film is then compared, by its shape, with a table, made once beforehand, of the substrates that this library's calculations relaxed for the same cut of its face. Here the most like of them lies clearly above the lowest in a cell that tiles this one, of those with no more paired anions. So the film is also started from that lowest slab, strained to fit, and relaxed and run in the same way as the search's. It ends 0.07 J/m² lower, so the work of separation, the film's bare levels and the dipole are that film's. Band edges are those of the unstrained bulk crystals in HSE06, plus any spin–orbit shift, lined up by the atoms' potentials in each slab's middle, and followed to the interface along any field there. The spin–orbit shifts of InAs are HSE06's own, on that build. They're how far the whole zone's edges move, against the mean potential, when the coupling is turned on.", "check_against_measurements": {"summary": "The barriers were compared with published measurements on 249 pairs, whatever face was measured and with a pair's two barriers related by its measured gap, and were 0.45 eV off for electrons and 0.53 for holes (root mean square), with the largest misses on wide gaps. Their differences between two substrates under one metal beat predicting none, though for electrons only narrowly without the gaps of over 5 eV, but those between two metals on one substrate didn't: they were 0.44 eV off against 0.38, though 70% of those measured at 0.2 eV or more had the right sign. The works were compared with those of 62 pairs, mostly from liquid drops on ceramics or glass and then raised by 28% (the median by which the solid metals' calculated surface energies exceed their liquids' measured surface tensions), and were 0.76 J/m² too high on average, most of all on nitrides, SiC and diamond, and their differences were worse than predicting none (1.04 against 0.54 J/m²). The dipole is unchecked. Where two metals' barriers were calculated to differ by 0.65 eV or more, the measured difference was typically a third of that, so a ranking of metals is the calculation's, and may not hold in real contacts. The 25 electron barriers that were calculated at 0.6 eV or less, with 1.5 eV or more for holes, were 0.5 eV too low on average. About a fifth of the library was added after this comparison: most of its magnets, ordered alloys and semimetals, every crystal of over 24 atoms, and those with Pr, Nd or a noble gas. Eleven electron barriers with those metals, seven of them Cr's, were then 0.77 eV off, or 0.43 without Cr on BN, which was 2.2 eV too low. Three more were stopped unfinished.", "properties": {"electron barrier": {"bar": "missed, with an error in a change of substrate of 0.63 eV, against a bar of 0.40 and 1.31 for predicting no change", "least_change_taken_as_resolved": "0.65 eV"}, "hole barrier": {"bar": "missed, with an error in a change of substrate of 0.80 eV, against a bar of 0.40 and 1.71 for predicting no change", "least_change_taken_as_resolved": "0.8 eV"}}, "failed": {"a barrier's change between two metals on one substrate": "an error of 0.44 eV, against a bar of 0.40 and 0.38 for predicting no change", "work of separation": "an error in a change of 1.04 J/m², against a bar of 0.45 and 0.54 for predicting no change"}}, "known_limit": "Against measurements of liquid metals on crystals with a gap, this method's works of separation did worse than predicting no change. They are those of ideal, clean faces, and can be many times the measured ones, above all on diamond, SiC and nitrides. Our DFT code often warns that a k-mesh, which is shifted off Γ, lacks the crystal's symmetry. For 107 bulk crystals with that warning, the HSE06 gaps were within 0.1 eV of VASP's. Its effect on the slabs is untested.", "warnings": ["Nothing tests how far the two crystals would react in time, or whether this interface could be grown. Other faces, endings or oxygen contents can give very different values."], "caution": "Some of these results are doubtful; see the notes after them.", "substrate": {"formula": "InAs", "space_group": "F-43m", "lattice_lengths_A": [6.088, 6.088, 6.088], "face": "(110)", "cells_in_the_ending": 1, "outer_planes_before_relaxing": "InAs, InAs at 2.2 Å", "on_the_relaxed_bare_face": "each element's outermost atom lies at a depth of 0.0 Å for As and 0.7 Å for In", "hse06_gap_eV": 0.27, "r2scan_rvv10_gap_without_spin_orbit_coupling_eV": 0.12, "spin_orbit_coupling_included": true, "bare_ionisation_energy_eV": 5.11, "bare_electron_affinity_eV": 4.83}, "film": {"formula": "PtGe2", "space_group": "Pnnm", "lattice_lengths_A": [5.759, 6.216, 2.939], "face": "(101)", "cells_in_the_ending": 1, "outer_planes_before_relaxing": "Ge₂, Pt₂ at 0.4 Å, Ge₂ at 0.9 Å, Ge₂ at 2.6 Å", "on_the_relaxed_bare_face": "each element's outermost atom lies at a depth of 0.0 Å for Pt and 0.0 Å for Ge", "note": "The lattice lengths are the unstrained crystal's, and the bare levels the strained film's.", "bare_work_function_eV": 4.52}, "fit": "2 cells of PtGe₂(101) on 3 of InAs(110), with [010] along [001], in 78.6 Å² and 126 atoms; the film is strained by −0.1% and −2.1% in the plane and +1.1% along its normal", "values": {"electron_barrier_eV": -0.13, "hole_barrier_eV": 0.4, "work_of_separation_J_per_m2": 1.23, "shortest_distance_across_A": 2.47, "interface_dipole_eV": -0.18}, "standard_errors": {"electron_barrier_eV": 0.2, "hole_barrier_eV": 0.2, "interface_dipole_eV": 0.2}, "definitions": {"electron_barrier_eV": "The substrate's conduction edge less the Fermi level.", "hole_barrier_eV": "The Fermi level less the substrate's valence edge.", "work_of_separation_J_per_m2": "The energy to part the interface into two relaxed slabs, with the film still strained.", "shortest_distance_across_A": "The shortest distance between an atom of the substrate and one of the film.", "interface_dipole_eV": "How far joining raises the film's levels against the substrate's, from where a common vacuum level puts them.", "standard_errors": "Rough allowances for tied endings, a field in a slab, charge in r²SCAN's bands or a semimetal's gap on the k-mesh. They aren't statistical, and leave out the method's own error."}, "search": ["the learned potential PET-MAD, with D3's dispersion, relaxed 32 placings, and has a work of separation of 1.25 J/m² for this one, against its own bare slabs", "InAs ends, before relaxing and in one cell of its face, in InAs, InAs at 2.2 Å", "PtGe₂ ends, before relaxing and in one cell of its face, in Ge₂, Pt₂ at 0.4 Å, Ge₂ at 0.9 Å, Ge₂ at 2.6 Å"], "other_endings": [], "bonding": "shortest distance across 2.47 Å (Ge–As, the film's atom first); contacts within 1.17 times their covalent radii and 0.7 Å of both atoms' shortest: Ge–As 2.5 per nm² at 2.47–2.48 Å, Pt–As 2.5 per nm² at 2.56–2.63 Å, Pt–In 5.1 per nm² at 2.65–3.01 Å, Ge–In 3.8 per nm² at 2.83–3.03 Å", "structure": {"cell_A": [[0.0, 6.088, 0.0], [-12.914, 0.0, 0.0], [0.0, 0.0, 50.4]], "symbols": "In As In As In As In As In As In As In As In As In As In As In As In As In As In As In As In As In As In As In As In As In As In As In As In As In As In As In As In As In As In As In As In As In As Ge Ge Pt Pt Ge Ge Ge Ge Pt Pt Ge Ge Ge Ge Pt Pt Ge Ge Ge Ge Pt Pt Ge Ge Ge Ge Pt Pt Ge Ge Ge Ge Pt Pt Ge Ge Ge Ge Pt Pt Ge Ge Ge Ge Pt Pt Ge Ge Ge Ge Pt Pt Ge Ge Ge Ge Pt Pt Ge Ge", "substrate_atoms": 66, "positions_from_the_learned_potential_A": [[-8.61, 0.43, 8.41], [-6.45, 1.72, 7.68], [-6.45, 3.03, 9.99], [-8.6, 4.55, 10.11], [-8.61, 0.02, 12.26], [-6.45, 1.55, 12.21], [-6.46, 3.04, 14.38], [-8.61, 4.57, 14.38], [-4.3, 6.09, 16.53], [-6.46, 1.52, 16.53], [-6.46, 3.04, 18.69], [-4.3, 4.57, 18.69], [-8.61, 0.0, 20.84], [-6.46, 1.52, 20.84], [-6.46, 3.04, 22.99], [-8.61, 4.57, 22.99], [-8.57, 0.04, 25.1], [-6.43, 1.52, 25.16], [-6.49, 2.87, 27.42], [-8.57, 4.45, 27.14], [-8.83, 5.73, 29.36], [-6.61, 1.21, 29.52], [-4.3, 0.43, 8.41], [-2.15, 1.72, 7.68], [-2.14, 3.03, 9.99], [-4.3, 4.55, 10.11], [-4.3, 0.02, 12.26], [-2.15, 1.55, 12.21], [-2.15, 3.04, 14.38], [-4.3, 4.57, 14.38], [-0.0, 6.09, 16.53], [-2.15, 1.52, 16.53], [-2.15, 3.04, 18.69], [-0.0, 4.57, 18.69], [-4.3, 0.0, 20.84], [-2.15, 1.52, 20.84], [-2.15, 3.04, 22.99], [-4.3, 4.57, 22.99], [-4.31, 6.07, 25.15], [-2.17, 1.56, 25.2], [-2.1, 3.15, 27.32], [-4.36, 4.47, 27.27], [-4.29, 5.9, 29.44], [-2.19, 1.56, 29.46], [-12.91, 0.43, 8.41], [-10.76, 1.72, 7.68], [-10.75, 3.03, 9.99], [-12.91, 4.55, 10.11], [-12.91, 0.02, 12.26], [-10.76, 1.55, 12.21], [-10.76, 3.04, 14.38], [0.0, 4.57, 14.38], [-8.61, 6.09, 16.53], [-10.76, 1.52, 16.53], [-10.76, 3.04, 18.69], [-8.61, 4.57, 18.69], [0.0, 0.0, 20.84], [-10.76, 1.52, 20.84], [-10.76, 3.04, 22.99], [0.0, 4.57, 22.99], [-0.06, 0.02, 25.12], [-10.79, 1.46, 25.06], [-10.82, 3.18, 27.02], [-0.0, 4.71, 27.37], [-12.54, 0.08, 29.64], [-10.5, 1.65, 29.08], [-12.25, 1.08, 42.72], [-2.56, 5.69, 42.72], [-11.28, 4.96, 42.36], [-1.6, 1.82, 42.36], [-10.38, 2.67, 42.18], [-0.69, 4.1, 42.18], [-0.85, 1.1, 40.14], [-10.54, 5.68, 40.14], [-12.9, 4.91, 39.79], [-3.21, 1.88, 39.79], [-12.0, 2.65, 39.34], [-2.31, 4.13, 39.35], [-2.23, 1.1, 37.58], [-11.95, 5.68, 37.56], [-1.38, 4.92, 37.11], [-11.07, 1.87, 37.12], [-0.53, 2.64, 36.64], [-3.73, 4.14, 36.66], [-3.65, 1.09, 34.92], [-0.42, 5.7, 34.89], [-2.78, 4.91, 34.46], [-12.51, 1.89, 34.39], [-1.94, 2.62, 33.95], [-11.6, 4.19, 33.89], [-11.39, 1.17, 32.27], [-1.8, 5.61, 32.23], [-4.14, 4.92, 31.88], [-0.91, 1.79, 31.72], [-3.3, 2.69, 31.39], [-12.9, 4.07, 31.48], [-5.79, 1.08, 42.72], [-9.02, 5.69, 42.72], [-4.83, 4.96, 42.36], [-8.06, 1.82, 42.36], [-3.92, 2.67, 42.18], [-7.14, 4.1, 42.18], [-7.3, 1.1, 40.14], [-4.08, 5.68, 40.14], [-6.44, 4.91, 39.79], [-9.67, 1.88, 39.79], [-5.54, 2.65, 39.34], [-8.76, 4.13, 39.35], [-8.69, 1.1, 37.58], [-5.49, 5.68, 37.56], [-7.84, 4.92, 37.11], [-4.61, 1.87, 37.12], [-6.99, 2.64, 36.64], [-10.19, 4.14, 36.66], [-10.14, 1.1, 34.92], [-6.91, 5.69, 34.91], [-9.28, 4.92, 34.44], [-6.02, 1.87, 34.45], [-8.4, 2.64, 34.02], [-5.14, 4.15, 34.12], [-5.01, 1.11, 32.28], [-8.29, 5.78, 32.26], [-10.56, 4.98, 31.59], [-7.37, 1.96, 31.83], [-9.74, 2.69, 31.19], [-6.47, 4.21, 31.68]], "relaxed_positions_A": [[-8.61, 0.43, 8.41], [-6.45, 1.72, 7.68], [-6.45, 3.03, 9.99], [-8.6, 4.55, 10.11], [-8.61, 0.02, 12.26], [-6.45, 1.55, 12.21], [-6.46, 3.04, 14.38], [-8.61, 4.57, 14.38], [-4.3, 6.09, 16.53], [-6.46, 1.52, 16.53], [-6.46, 3.04, 18.69], [-4.3, 4.57, 18.69], [-8.61, 0.0, 20.84], [-6.46, 1.52, 20.84], [-6.46, 3.04, 22.99], [-8.61, 4.57, 22.99], [-8.55, 0.04, 25.12], [-6.41, 1.53, 25.16], [-6.49, 2.84, 27.46], [-8.55, 4.45, 27.13], [-8.86, 5.7, 29.39], [-6.6, 1.16, 29.54], [-4.3, 0.43, 8.41], [-2.15, 1.72, 7.68], [-2.14, 3.03, 9.99], [-4.3, 4.55, 10.11], [-4.3, 0.02, 12.26], [-2.15, 1.55, 12.21], [-2.15, 3.04, 14.38], [-4.3, 4.57, 14.38], [0.0, 6.09, 16.53], [-2.15, 1.52, 16.53], [-2.15, 3.04, 18.69], [0.0, 4.57, 18.69], [-4.3, 0.0, 20.84], [-2.15, 1.52, 20.84], [-2.15, 3.04, 22.99], [-4.3, 4.57, 22.99], [-4.3, 6.05, 25.17], [-2.18, 1.56, 25.19], [-2.08, 3.15, 27.33], [-4.36, 4.45, 27.29], [-4.25, 5.9, 29.46], [-2.18, 1.58, 29.48], [-12.91, 0.43, 8.41], [-10.76, 1.72, 7.68], [-10.75, 3.03, 9.99], [-12.91, 4.55, 10.11], [-12.91, 0.02, 12.26], [-10.76, 1.55, 12.21], [-10.76, 3.04, 14.38], [0.0, 4.57, 14.38], [-8.61, 6.09, 16.53], [-10.76, 1.52, 16.53], [-10.76, 3.04, 18.69], [-8.61, 4.57, 18.69], [0.0, 0.0, 20.84], [-10.76, 1.52, 20.84], [-10.76, 3.04, 22.99], [0.0, 4.57, 22.99], [-0.06, 0.02, 25.13], [-10.78, 1.47, 25.06], [-10.82, 3.2, 27.02], [0.01, 4.75, 27.38], [-12.53, 0.12, 29.67], [-10.47, 1.65, 29.06], [-12.31, 1.06, 42.73], [-2.63, 5.67, 42.73], [-11.35, 4.93, 42.36], [-1.66, 1.79, 42.37], [-10.44, 2.65, 42.18], [-0.75, 4.08, 42.19], [-0.91, 1.08, 40.15], [-10.6, 5.66, 40.14], [-12.96, 4.88, 39.79], [-3.28, 1.86, 39.79], [-12.06, 2.63, 39.35], [-2.37, 4.11, 39.35], [-2.3, 1.08, 37.59], [-12.01, 5.66, 37.57], [-1.45, 4.89, 37.12], [-11.13, 1.85, 37.12], [-0.6, 2.62, 36.65], [-3.8, 4.12, 36.67], [-3.68, 1.1, 34.95], [-0.44, 5.66, 34.91], [-2.81, 4.89, 34.49], [-12.53, 1.87, 34.41], [-1.97, 2.59, 33.96], [-11.61, 4.19, 33.93], [-11.38, 1.21, 32.25], [-1.78, 5.59, 32.25], [-4.13, 4.93, 31.92], [-0.9, 1.79, 31.77], [-3.29, 2.69, 31.4], [-12.87, 4.08, 31.5], [-5.86, 1.06, 42.73], [-9.09, 5.67, 42.73], [-4.89, 4.93, 42.36], [-8.12, 1.79, 42.37], [-3.98, 2.65, 42.18], [-7.21, 4.08, 42.19], [-7.37, 1.08, 40.15], [-4.15, 5.66, 40.14], [-6.51, 4.88, 39.79], [-9.74, 1.86, 39.79], [-5.61, 2.63, 39.35], [-8.83, 4.11, 39.35], [-8.76, 1.08, 37.59], [-5.55, 5.66, 37.57], [-7.9, 4.89, 37.12], [-4.68, 1.85, 37.12], [-7.06, 2.62, 36.65], [-10.26, 4.12, 36.67], [-10.16, 1.1, 34.92], [-6.92, 5.67, 34.93], [-9.27, 4.91, 34.49], [-6.05, 1.85, 34.46], [-8.41, 2.63, 34.0], [-5.17, 4.15, 34.13], [-5.01, 1.12, 32.28], [-8.3, 5.79, 32.29], [-10.54, 5.0, 31.57], [-7.37, 1.97, 31.84], [-9.73, 2.7, 31.16], [-6.47, 4.24, 31.64]], "largest_force_eV_per_A": 0.018}, "notes_on_the_results": {"warnings": ["The Fermi level has reached r²SCAN's own conduction band, whose carriers hold it back, so the barriers are less sure. The edges are read just behind the relaxed atoms.", "A negative barrier's size isn't reliable, since the edges were corrected after the charge had settled, and the k-mesh misses the band's extremum. It means that there is little or no barrier, and that the other is about the gap.", "Alone, the slab of PtGe₂ has rearranged, moving an atom of Ge by 1.6 Å. Its bare levels are that slab's, and the work is measured against it.", "The joined cell is the search's own, and wasn't started again from the lower bare film, so it may not be the lowest. A lower one would have a higher work, and could have another line-up and dipole.", "The comparison with measurements had each search's own bare slabs and joined cell, so it doesn't test a work that is found this way.", "The comparison with measurements had no search of the whole zone, and took every spin–orbit shift from r²SCAN, so it doesn't test how the edges of InAs are found here."]}, "run_times": ["structure search with the learned potential PET-MAD and D3 (126 atoms): 180 s on 16 vCPUs (AMD EPYC).", "r²SCAN+rVV10 potentials and edges of a bulk crystal in our DFT code (2 atoms): 4 s on 16 vCPUs (AMD EPYC).", "HSE06 band edges of a bulk crystal in our DFT code (2 atoms): 6 s on 16 vCPUs (AMD EPYC).", "r²SCAN+rVV10 relaxation of a slab in our DFT code, 3 runs (60 to 126 atoms): 69 to 665 s each on 16 vCPUs (AMD EPYC).", "r²SCAN+rVV10 single point of a slab in our DFT code (126 atoms): 199 s on 60 vCPUs (AMD EPYC).", "r²SCAN+rVV10 single point of a slab in our DFT code, 2 runs (60 to 66 atoms): 137 to 195 s each on 16 vCPUs (AMD EPYC, Intel Xeon).", "r²SCAN+rVV10 relaxation of the film that starts from the table's slab in our DFT code (60 atoms): 234 s on 16 vCPUs (Intel Xeon).", "r²SCAN+rVV10 single point of the film that starts from the table's slab in our DFT code (60 atoms): 237 s on 16 vCPUs (Intel Xeon).", "HSE06 band edges of InAs, at listed points and over the zone, in our DFT code (2 atoms): 9 s on 16 vCPUs (AMD EPYC).", "HSE06 band edges of InAs over the zone, without and with spin–orbit coupling, each started from r²SCAN, in our DFT code (2 atoms): 99 s on 16 vCPUs (Intel Xeon)."]}